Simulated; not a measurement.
{"formula": "Ni2VGa", "space_group": "I4/mmm", "property": "magnetic ordering temperature, exchange couplings and magnons", "method": {"name": "r²SCAN linear response, with a classical Monte Carlo", "program": "The DFT code and UppASD 6.0.2"}, "notes": ["The spins are turned slightly, with all the electrons free to relax, and the energy is mapped on E = −Σ J e·e over pairs of unit vectors, so a positive J favours parallel spins.", "The Curie–Weiss temperature is much rougher than an ordering temperature, and can have the wrong sign where couplings compete.", "A coupling's neighbours are the number of such pairs that an atom of its first site has, on average.", "The remaining notes are on the crystal's structure and ground state.", "r²SCAN can give a metal moments that are too large, or that the real one lacks, and can choose the wrong order."], "caution": "Some of these results are doubtful; see the notes after them.", "values": {"neel_temperature_K": 258, "mean_field_temperature_K": 326, "curie_weiss_temperature_K": -213, "model_keeps_the_order": true, "magnon_bandwidth_meV": 155, "fastest_magnon_speed_km_per_s": 39, "mean_spins_with_what_they_induce_μB": {"V": 1.64}, "chief_couplings": [{"pair": "V–V", "distance_Å": 3.91, "neighbours": 4, "spins": "parallel", "J_meV": 8.1}, {"pair": "V–V", "distance_Å": 4.17, "neighbours": 8, "spins": "opposed", "J_meV": -7.7}, {"pair": "V–V", "distance_Å": 5.53, "neighbours": 4, "spins": "parallel", "J_meV": -1.6}, {"pair": "V–V", "distance_Å": 6.24, "neighbours": 2, "spins": "parallel", "J_meV": -1.5}, {"pair": "V–V", "distance_Å": 6.93, "neighbours": 16, "spins": "opposed", "J_meV": 0.42}, {"pair": "V–V", "distance_Å": 7.82, "neighbours": 4, "spins": "parallel", "J_meV": -0.6}, {"pair": "V–V", "distance_Å": 8.86, "neighbours": 8, "spins": "opposed", "J_meV": -1.5}]}, "structure": {"cell": {"a": 3.912, "c": 6.235}, "sites": [["Ni", "4d", 0, 0.5, 0.25], ["V", "2a", 0, 0, 0], ["Ga", "2b", 0, 0, 0.5]], "relaxed_in": "r²SCAN", "starting_structure": "a guess, made by putting other elements into another crystal's structure, and relaxing or resizing it with learned potentials"}, "ground_state": {"method": "r²SCAN", "program": "dft", "energy_above_hull_meV_per_atom": 10, "magnetic_order": "antiferromagnetic", "kind_of_order_is_decided_in_this_method": false}, "notes_on_the_results": {"notes": ["With all its spins parallel, the crystal lies 2.7 meV per spin above this order in r²SCAN, which is far less than in the model. So its spins don't follow the model, and none of these values can be relied on.", "In this calculation it is a metal.", "All of one atom's couplings add up to: V +84.3 meV. In such a sum each counts as positive where it favours this order. The model fades them out between 12 and 24 Å, and each sum is of the faded ones, though the chief couplings are given whole. In the model, parallel spins lie 70 meV per spin above this order, with the structure held.", "In the model this order is stable against every small turn, so no spiral, canting or other order lies lower.", "The magnons are from linear spin-wave theory without anisotropy. The higher magnons would be broadened by the electrons' spin flips.", "The response is on a k-mesh of 1,000 points, with a smearing of 0.1 eV.", "A metal's distant couplings converge slowly. In our test on 142 metals of up to 16 atoms, by the force theorem, a k-mesh 1.5 times as fine, with the couplings faded out by 36 Å, changed the mean-field temperature by a median 1%. It changed those stiffnesses and magnon speeds that we would give as values by a median 3%, and one in ten by over 14%, and it reversed the order's stability against small turns in 9 of the metals.", "The remaining notes are on the crystal's structure and ground state.", "The magnetic order is undecided, since the lowest states are too close to rank with confidence."]}, "run_times": {"this_property": ["r²SCAN single point (8 atoms, 150 k-points, spin-polarised, light settings): 10 s on 4 vCPUs (Intel Xeon).", "r²SCAN single point with exchange couplings (8 atoms, 1,000 k-points, spin-polarised): 5.8 min on 8 vCPUs (Intel Xeon).", "UppASD, classical Heisenberg Monte Carlo temperature scan with the model's ground state and spin waves (2 spins and 1,222 couplings per cell, supercells of some thousands of spins): 4.2 min on 4 vCPUs (AMD EPYC).", "Together these used 64 vCPU-minutes."]}}